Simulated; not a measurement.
{"material": "R-3c Al₆Ge₅(10-11) on P2₁/c Mg₃P₂O₈(011)", "family": "junctions of semiconductors and insulators", "design": {"substrate": "Mg3P2O8", "film": "Al6Ge5", "fit": 1}, "method": "One abrupt interface between two stoichiometric slabs in vacuum, at 0 K, with the film strained to the substrate. Indices are on the axes of each space group's standard setting. Each crystal was relaxed beforehand in r²SCAN+rVV10 in VASP. The learned potential PET-MAD ranked its faces and endings, and with D3 chose the arrangement, and but for magnetic metals and some other magnets set the film's thinning and inner displacements and each slab's far face, which DFT holds as they are. r²SCAN+rVV10 in our DFT code (PAW, 480 eV, dipole correction) relaxed up to 6 Å on each side of the interface, and the same atoms of each slab alone, for up to three pairs of endings. The values are those of the pair with the highest work of separation less the cost of its two cuts, which is the potential's less what the bare slabs gain in DFT. Band edges are those of the unstrained bulk crystals in HSE06, plus any spin–orbit shift from r²SCAN in VASP, lined up by the atoms' potentials in each slab's middle, and followed to the interface along any field there.", "check_against_measurements": {"summary": "The valence offsets were compared with published measurements on 103 pairs, whatever face was measured, and the conduction offsets on 40, many of them derived from measured gaps. They were 0.91 and 0.93 eV off (root mean square). Half of the valence offsets were within 0.38 eV, but 19 missed by over 1 eV, and the worst by 3.9 eV. Sorted afterwards, those with a face that is said to be made neutral by a partly filled plane, or with a warning of a field, did no better than predicting no change, and those with a gap of over 6 eV were about 1.2 eV off. The work and the dipole are unchecked. About a fifth of the library was added after this comparison: most of its magnets, ordered alloys and semimetals, every crystal of over 24 atoms, and those with Pr, Nd or a noble gas.", "properties": {"valence offset": {"bar": "missed, with a mean error in a change of 0.92 eV, against a bar of 0.35 and 1.76 for predicting no change", "least_change_taken_as_resolved": "0.95 eV"}, "conduction offset": {"bar": "missed, with a mean error in a change of 0.70 eV, against a bar of 0.35 and 1.42 for predicting no change", "least_change_taken_as_resolved": "0.95 eV"}}}, "warnings": ["Only those faces of Mg₃P₂O₈ that have small cells were tried, so it may have one of lower energy.", "Nothing tests how far the two crystals would react in time, or whether this interface could be grown. Other faces, endings or oxygen contents can give very different values."], "caution": "Some of these results are doubtful; see the notes after them.", "substrate": {"formula": "Mg3P2O8", "space_group": "P2_1/c", "lattice_lengths_A": [5.07, 8.137, 8.786], "face": "(011)", "cells_in_the_ending": 1, "outer_planes_before_relaxing": "O, MgO at 1.0 Å, P at 1.3 Å, O₂ at 1.8 Å", "on_the_relaxed_bare_face": "each element's outermost atom lies at a depth of 0.0 Å for O, 0.9 Å for Mg and 1.2 Å for P", "hse06_gap_eV": 7.24, "r2scan_rvv10_gap_without_spin_orbit_coupling_eV": 5.93, "spin_orbit_coupling_included": false, "bare_ionisation_energy_eV": 9.14, "bare_electron_affinity_eV": 1.9}, "film": {"formula": "Al6Ge5", "space_group": "R-3c", "lattice_lengths_A": [11.421, 11.421, 11.629], "face": "(10-11)", "cells_in_the_ending": 1, "outer_planes_before_relaxing": "Al, AlGe at 0.8 Å, AlGe at 1.3 Å, Ge at 2.0 Å (the cut goes through a plane of Al₂, and leaves it partly filled, with Al)", "on_the_relaxed_bare_face": "each element's outermost atom lies at a depth of 0.0 Å for Ge and 0.2 Å for Al", "note": "The lattice lengths are the unstrained crystal's, and the bare levels the strained film's.", "hse06_gap_eV": 0.81, "r2scan_rvv10_gap_without_spin_orbit_coupling_eV": 0.7, "spin_orbit_coupling_included": true, "bare_ionisation_energy_eV": 4.62, "bare_electron_affinity_eV": 3.81}, "fit": "2 cells of Al₆Ge₅(10-11) on 2 of Mg₃P₂O₈(011), with [10-1-2] along [100], in 112.3 Å² and 340 atoms; the film is strained by +1.0% and −4.3% in the plane and +1.5% along its normal", "values": {"valence_offset_eV": 4.31, "conduction_offset_eV": -2.13, "work_of_separation_J_per_m2": 0.71, "shortest_distance_across_A": 1.84, "interface_dipole_eV": -0.21, "alignment": "straddling (type I), with the lower conduction edge in Al₆Ge₅ and the higher valence edge in Al₆Ge₅"}, "standard_errors": {}, "definitions": {"valence_offset_eV": "The film's valence edge less the substrate's.", "conduction_offset_eV": "The film's conduction edge less the substrate's.", "work_of_separation_J_per_m2": "The energy to part the interface into two relaxed slabs, with the film still strained.", "shortest_distance_across_A": "The shortest distance between an atom of the substrate and one of the film.", "interface_dipole_eV": "How far joining raises the film's levels against the substrate's, from where a common vacuum level puts them."}, "search": ["the learned potential PET-MAD, with D3's dispersion, relaxed 32 placings, and has a work of separation of 0.66 J/m² for this one", "Mg₃P₂O₈ ends, before relaxing and in one cell of its face, in O, MgO at 1.0 Å, P at 1.3 Å, O₂ at 1.8 Å", "Al₆Ge₅ ends, before relaxing and in one cell of its face, in Al, AlGe at 0.8 Å, AlGe at 1.3 Å, Ge at 2.0 Å (the cut goes through a plane of Al₂, and leaves it partly filled, with Al)"], "other_endings": [], "bonding": "shortest distance across 1.84 Å (Al–O, the film's atom first); contacts within 1.17 times their covalent radii and 0.7 Å of both atoms' shortest: Al–O 2.7 per nm² at 1.84–1.93 Å, Al–P 0.9 per nm² at 2.50 Å, Ge–Mg 1.8 per nm² at 2.62–2.73 Å, Al–Mg 0.9 per nm² at 3.00 Å", "structure": {"cell_A": [[10.14, 0.0, 0.0], [-0.521, 11.078, 0.0], [0.0, 0.0, 60.48]], "symbols": "O Mg O P O O Mg O O O O P Mg Mg P O O O O Mg O O O P O Mg Mg O P O O O Mg O O O O P Mg Mg P O O O O Mg O O O P O Mg Mg O P O O O Mg O O O O P Mg Mg P O O O O Mg O O O P O Mg Mg O P O O O Mg O O O O P Mg Mg P O O O O Mg O O P O Mg O O Mg O P O O Mg O O O O P Mg Mg P O O O O Mg O O O P O Mg Mg O P O O O Mg O O O O P Mg Mg P O O O O Mg O O O P O Mg Mg O P O O O Mg O O O O P Mg Mg P O O O O Mg O O O P O Mg Mg O P O O O Mg O O O O P Mg Mg P O O O O Mg O O P O Mg O Al Al Ge Ge Al Ge Al Ge Ge Al Al Al Al Ge Ge Al Ge Al Ge Ge Al Al Al Al Ge Ge Al Ge Al Ge Ge Al Al Al Al Ge Ge Al Ge Al Ge Ge Al Al Al Al Ge Ge Al Ge Al Ge Ge Al Al Al Al Ge Ge Al Ge Al Ge Ge Al Al Al Al Ge Ge Al Ge Al Ge Ge Al Al Al Al Ge Ge Al Ge Al Ge Ge Al Al Al Al Ge Ge Al Ge Al Ge Ge Al Al Al Al Ge Ge Al Ge Al Ge Ge Al Al Al Al Ge Ge Al Ge Al Ge Ge Al Al Al Al Ge Ge Al Ge Al Ge Ge Al Al", "substrate_atoms": 208, "positions_from_the_learned_potential_A": [[1.07, 3.24, 7.14], [4.54, 2.6, 8.07], [1.57, 5.57, 8.09], [1.59, 4.06, 8.32], [3.04, 3.65, 8.71], [4.35, 0.88, 8.88], [0.91, 6.88, 9.24], [0.62, 3.67, 9.49], [4.2, 6.22, 9.93], [-0.21, 8.54, 9.93], [2.36, 8.02, 9.96], [4.37, 0.79, 10.39], [4.02, 4.17, 10.49], [1.25, 9.69, 10.66], [3.75, 7.59, 10.46], [0.72, 0.41, 10.88], [2.83, 10.84, 10.94], [3.89, 2.12, 11.06], [2.43, 4.83, 11.61], [2.19, 1.36, 11.83], [3.72, 7.57, 12.0], [-0.02, 4.79, 12.29], [1.09, 9.29, 12.6], [1.41, 4.38, 12.68], [1.44, 2.86, 12.86], [3.58, 5.83, 13.04], [4.47, 8.62, 13.47], [2.08, 0.48, 13.66], [1.58, 10.04, 13.86], [1.91, 5.09, 13.96], [2.99, 9.63, 14.26], [4.35, 6.91, 14.49], [1.31, 1.98, 14.65], [0.55, 9.62, 14.92], [4.71, 1.15, 15.44], [0.16, 3.51, 15.54], [2.79, 2.85, 15.6], [4.37, 6.84, 16.02], [4.03, 10.2, 16.03], [1.75, 4.66, 16.03], [4.2, 2.49, 16.04], [0.72, 6.47, 16.46], [3.35, 5.81, 16.52], [3.87, 8.17, 16.62], [2.43, 10.78, 17.14], [2.19, 7.34, 17.41], [4.23, 2.41, 17.57], [-0.01, 10.77, 17.8], [1.6, 4.23, 18.1], [1.41, 10.36, 18.2], [1.43, 8.84, 18.4], [4.11, 0.71, 18.6], [-0.08, 3.51, 18.99], [2.08, 6.46, 19.18], [2.1, 4.94, 19.38], [1.91, 11.07, 19.49], [3.51, 4.53, 19.78], [4.87, 1.81, 20.01], [1.31, 7.96, 20.18], [1.07, 4.52, 20.45], [4.71, 7.13, 20.96], [0.16, 9.49, 21.06], [2.79, 8.83, 21.12], [4.9, 1.74, 21.54], [4.55, 5.1, 21.55], [1.75, 10.64, 21.55], [4.2, 8.46, 21.56], [1.24, 1.37, 21.98], [3.87, 0.71, 22.05], [4.39, 3.07, 22.14], [2.95, 5.68, 22.66], [2.72, 2.24, 22.93], [4.23, 8.39, 23.09], [0.51, 5.67, 23.32], [1.6, 10.21, 23.62], [1.93, 5.26, 23.72], [1.95, 3.74, 23.92], [4.11, 6.69, 24.12], [-0.07, 9.45, 24.53], [2.6, 1.36, 24.72], [2.1, 10.92, 24.9], [2.43, 6.01, 24.98], [3.52, 10.49, 25.3], [-0.23, 7.74, 25.63], [1.87, 2.89, 25.72], [1.09, 10.49, 25.98], [0.18, 2.12, 26.47], [0.66, 4.49, 26.5], [3.28, 3.81, 26.78], [-0.25, 7.69, 27.18], [0.03, 0.09, 26.99], [2.24, 5.62, 26.91], [4.69, 3.39, 27.27], [1.15, 7.25, 27.66], [3.77, 6.71, 27.67], [4.35, 9.05, 27.73], [3.44, 0.52, 28.27], [2.67, 8.19, 28.57], [4.68, 3.24, 28.78], [0.95, 0.64, 28.84], [2.31, 0.03, 29.19], [1.71, 9.61, 29.33], [4.61, 1.54, 29.68], [2.77, 0.62, 30.59], [6.14, 3.24, 7.14], [9.62, 2.6, 8.07], [6.64, 5.57, 8.09], [6.66, 4.06, 8.32], [8.11, 3.65, 8.71], [9.42, 0.88, 8.88], [5.98, 6.88, 9.24], [5.69, 3.67, 9.49], [9.27, 6.22, 9.93], [4.86, 8.54, 9.93], [7.43, 8.02, 9.96], [9.44, 0.79, 10.39], [9.09, 4.17, 10.49], [6.32, 9.69, 10.66], [8.82, 7.59, 10.46], [5.79, 0.41, 10.88], [7.9, 10.84, 10.94], [8.96, 2.12, 11.06], [7.5, 4.83, 11.61], [7.26, 1.36, 11.83], [8.79, 7.57, 12.0], [5.05, 4.79, 12.29], [6.16, 9.29, 12.6], [6.48, 4.38, 12.68], [6.51, 2.86, 12.86], [8.65, 5.83, 13.04], [9.54, 8.62, 13.47], [7.15, 0.48, 13.66], [6.65, 10.04, 13.86], [6.98, 5.09, 13.96], [8.06, 9.63, 14.26], [9.42, 6.91, 14.49], [6.38, 1.98, 14.65], [5.62, 9.62, 14.92], [9.78, 1.15, 15.44], [5.23, 3.51, 15.54], [7.86, 2.85, 15.6], [9.44, 6.84, 16.02], [9.1, 10.2, 16.03], [6.82, 4.66, 16.03], [9.27, 2.49, 16.04], [5.79, 6.47, 16.46], [8.42, 5.81, 16.52], [8.94, 8.17, 16.62], [7.5, 10.78, 17.14], [7.26, 7.34, 17.41], [9.3, 2.41, 17.57], [5.06, 10.77, 17.8], [6.67, 4.23, 18.1], [6.48, 10.36, 18.2], [6.5, 8.84, 18.4], [9.18, 0.71, 18.6], [4.99, 3.51, 18.99], [7.15, 6.46, 19.18], [7.17, 4.94, 19.38], [6.98, 11.07, 19.49], [8.58, 4.53, 19.78], [9.94, 1.81, 20.01], [6.38, 7.96, 20.18], [6.14, 4.52, 20.45], [9.78, 7.13, 20.96], [5.23, 9.49, 21.06], [7.86, 8.83, 21.12], [9.97, 1.74, 21.54], [9.62, 5.1, 21.55], [6.82, 10.64, 21.55], [9.27, 8.46, 21.56], [6.31, 1.37, 21.98], [8.94, 0.71, 22.05], [9.46, 3.07, 22.14], [8.02, 5.68, 22.66], [7.79, 2.24, 22.93], [9.3, 8.39, 23.09], [5.58, 5.67, 23.32], [6.67, 10.21, 23.62], [7.0, 5.26, 23.72], [7.02, 3.74, 23.92], [9.18, 6.69, 24.12], [5.01, 9.46, 24.53], [7.63, 1.36, 24.73], [7.16, 10.91, 24.91], [7.48, 6.01, 24.99], [8.6, 10.51, 25.27], [4.87, 7.74, 25.63], [6.85, 2.86, 25.74], [6.13, 10.46, 25.96], [5.15, 2.08, 26.54], [5.75, 4.41, 26.77], [8.37, 3.8, 26.62], [4.84, 7.7, 27.17], [5.01, 0.03, 27.03], [7.32, 5.61, 26.93], [9.8, 3.46, 27.08], [6.24, 7.32, 27.69], [8.82, 6.7, 27.69], [9.41, 9.04, 27.74], [8.43, 0.55, 27.72], [7.74, 8.24, 28.65], [9.84, 3.45, 28.59], [6.12, 0.64, 28.71], [7.59, 0.31, 28.92], [7.17, 9.95, 29.58], [10.0, 2.02, 29.79], [8.23, 1.09, 30.14], [8.07, 4.23, 53.27], [7.38, 8.94, 53.02], [0.49, 4.83, 53.22], [0.99, 7.59, 53.34], [5.04, 7.77, 51.93], [2.31, 0.81, 52.28], [9.33, 7.53, 51.55], [2.63, 7.92, 51.44], [8.5, 9.96, 50.96], [1.11, 4.4, 50.7], [2.76, 10.23, 50.31], [0.82, 0.2, 50.13], [2.51, 6.32, 49.56], [-0.21, 6.11, 49.4], [5.33, 8.02, 49.11], [9.15, 8.51, 48.94], [1.16, 9.64, 48.27], [3.35, 8.5, 47.66], [7.22, 8.01, 47.47], [2.9, 6.03, 47.15], [0.31, 6.26, 46.95], [2.53, 0.24, 46.44], [-0.48, 10.2, 46.3], [1.74, 4.17, 45.79], [3.96, 9.95, 45.59], [-0.36, 7.97, 45.27], [3.51, 7.48, 45.09], [0.88, 0.79, 44.47], [7.82, 7.51, 43.82], [1.53, 7.98, 43.67], [2.28, 4.39, 43.31], [9.81, 4.18, 43.12], [1.35, 10.23, 42.67], [9.52, 0.22, 42.42], [1.04, 6.26, 41.97], [8.59, 6.05, 41.78], [4.02, 8.0, 41.41], [7.86, 8.47, 41.27], [-0.15, 9.64, 40.62], [2.03, 8.5, 40.01], [5.91, 8.01, 39.82], [1.58, 6.03, 39.5], [9.13, 6.26, 39.3], [1.21, 0.24, 38.8], [8.35, 10.2, 38.65], [0.42, 4.17, 38.14], [2.64, 9.95, 37.94], [8.46, 7.97, 37.62], [2.19, 7.48, 37.44], [4.41, 6.4, 36.85], [6.55, 7.54, 36.08], [0.18, 7.89, 36.0], [1.02, 4.34, 35.75], [3.13, 9.79, 35.54], [-0.05, 10.2, 35.03], [2.83, 5.75, 34.82], [9.64, 5.83, 34.52], [2.37, 0.44, 34.08], [2.73, 8.09, 33.81], [6.14, 8.48, 33.4], [8.52, 9.48, 32.97], [0.34, 7.97, 33.29], [4.12, 8.4, 31.72], [0.29, 5.7, 31.99], [8.21, 7.05, 31.73], [2.8, 6.23, 31.95], [2.74, 9.77, 53.27], [2.57, 3.4, 53.02], [5.3, 10.37, 53.22], [6.32, 2.05, 53.34], [0.23, 2.23, 51.93], [7.12, 6.35, 52.28], [4.52, 1.99, 51.55], [7.96, 2.38, 51.44], [3.69, 4.42, 50.96], [5.92, 9.94, 50.7], [8.09, 4.69, 50.31], [5.63, 5.74, 50.13], [7.84, 0.79, 49.56], [5.12, 0.57, 49.4], [0.52, 2.48, 49.11], [4.34, 2.98, 48.94], [6.49, 4.11, 48.27], [8.68, 2.96, 47.66], [2.41, 2.47, 47.47], [8.23, 0.49, 47.15], [5.64, 0.72, 46.95], [7.34, 5.78, 46.44], [4.85, 4.66, 46.3], [6.55, 9.71, 45.79], [9.29, 4.41, 45.59], [4.97, 2.43, 45.27], [8.84, 1.94, 45.09], [5.69, 6.33, 44.47], [3.01, 1.97, 43.82], [6.86, 2.44, 43.67], [7.09, 9.93, 43.31], [4.48, 9.72, 43.12], [6.68, 4.69, 42.67], [4.18, 5.76, 42.42], [6.37, 0.72, 41.97], [3.78, 0.51, 41.78], [9.35, 2.46, 41.41], [3.05, 2.93, 41.27], [5.18, 4.11, 40.62], [7.36, 2.96, 40.01], [1.1, 2.47, 39.82], [6.91, 0.49, 39.5], [4.32, 0.72, 39.3], [6.02, 5.78, 38.8], [3.54, 4.66, 38.65], [5.23, 9.71, 38.14], [7.97, 4.41, 37.94], [3.65, 2.43, 37.62], [7.52, 1.94, 37.44], [9.68, 0.76, 36.8], [1.68, 1.92, 36.2], [5.55, 2.51, 35.98], [5.77, 9.94, 35.64], [7.82, 4.05, 35.49], [5.26, 4.82, 34.98], [8.17, 0.27, 34.66], [4.98, 0.68, 34.39], [7.16, 6.14, 34.01], [8.36, 2.55, 33.62], [1.93, 2.95, 33.69], [3.91, 4.22, 32.89], [6.0, 2.9, 32.97], [0.05, 3.19, 32.14], [5.72, 0.62, 32.04], [2.95, 10.69, 31.95], [7.35, 10.77, 31.33]], "relaxed_positions_A": [[1.07, 3.24, 7.14], [4.54, 2.6, 8.07], [1.57, 5.57, 8.09], [1.59, 4.06, 8.32], [3.04, 3.65, 8.71], [4.35, 0.88, 8.88], [0.91, 6.88, 9.24], [0.62, 3.67, 9.49], [4.2, 6.22, 9.93], [-0.21, 8.54, 9.93], [2.36, 8.02, 9.96], [4.37, 0.79, 10.39], [4.02, 4.17, 10.49], [1.25, 9.69, 10.66], [3.75, 7.59, 10.46], [0.72, 0.41, 10.88], [2.83, 10.84, 10.94], [3.89, 2.12, 11.06], [2.43, 4.83, 11.61], [2.19, 1.36, 11.83], [3.72, 7.57, 12.0], [-0.02, 4.79, 12.29], [1.09, 9.29, 12.6], [1.41, 4.38, 12.68], [1.44, 2.86, 12.86], [3.58, 5.83, 13.04], [4.47, 8.62, 13.47], [2.08, 0.48, 13.66], [1.58, 10.04, 13.86], [1.91, 5.09, 13.96], [2.99, 9.63, 14.26], [4.35, 6.91, 14.49], [1.31, 1.98, 14.65], [0.55, 9.62, 14.92], [4.71, 1.15, 15.44], [0.16, 3.51, 15.54], [2.79, 2.85, 15.6], [4.37, 6.84, 16.02], [4.03, 10.2, 16.03], [1.75, 4.66, 16.03], [4.2, 2.49, 16.04], [0.72, 6.47, 16.46], [3.35, 5.81, 16.52], [3.87, 8.17, 16.62], [2.43, 10.78, 17.14], [2.19, 7.34, 17.41], [4.23, 2.41, 17.57], [-0.01, 10.77, 17.8], [1.6, 4.23, 18.1], [1.41, 10.36, 18.2], [1.43, 8.84, 18.4], [4.11, 0.71, 18.6], [-0.08, 3.51, 18.99], [2.08, 6.46, 19.18], [2.1, 4.94, 19.38], [1.91, 11.07, 19.49], [3.51, 4.53, 19.78], [4.87, 1.81, 20.01], [1.31, 7.96, 20.18], [1.07, 4.52, 20.45], [4.71, 7.13, 20.96], [0.16, 9.49, 21.06], [2.79, 8.83, 21.12], [4.9, 1.74, 21.54], [4.55, 5.1, 21.55], [1.75, 10.64, 21.55], [4.2, 8.46, 21.56], [1.24, 1.37, 21.98], [3.87, 0.71, 22.05], [4.39, 3.07, 22.14], [2.95, 5.68, 22.66], [2.72, 2.24, 22.93], [4.23, 8.39, 23.09], [0.51, 5.67, 23.32], [1.6, 10.21, 23.62], [1.93, 5.26, 23.72], [1.95, 3.74, 23.92], [4.11, 6.69, 24.12], [-0.08, 9.45, 24.55], [2.6, 1.36, 24.72], [2.09, 10.92, 24.91], [2.43, 6.01, 24.98], [3.51, 10.49, 25.31], [-0.25, 7.75, 25.63], [1.86, 2.89, 25.73], [1.07, 10.49, 25.98], [0.18, 2.12, 26.47], [0.66, 4.48, 26.5], [3.28, 3.83, 26.76], [-0.27, 7.69, 27.18], [0.01, 0.07, 27.03], [2.22, 5.63, 26.92], [4.69, 3.4, 27.25], [1.14, 7.27, 27.65], [3.76, 6.71, 27.68], [4.34, 9.06, 27.73], [3.42, 0.54, 28.27], [2.66, 8.2, 28.57], [4.67, 3.25, 28.76], [0.94, 0.65, 28.86], [2.31, 0.04, 29.21], [1.7, 9.62, 29.34], [4.6, 1.57, 29.7], [2.77, 0.62, 30.61], [6.14, 3.24, 7.14], [9.62, 2.6, 8.07], [6.64, 5.57, 8.09], [6.66, 4.06, 8.32], [8.11, 3.65, 8.71], [9.42, 0.88, 8.88], [5.98, 6.88, 9.24], [5.69, 3.67, 9.49], [9.27, 6.22, 9.93], [4.86, 8.54, 9.93], [7.43, 8.02, 9.96], [9.44, 0.79, 10.39], [9.09, 4.17, 10.49], [6.32, 9.69, 10.66], [8.82, 7.59, 10.46], [5.79, 0.41, 10.88], [7.9, 10.84, 10.94], [8.96, 2.12, 11.06], [7.5, 4.83, 11.61], [7.26, 1.36, 11.83], [8.79, 7.57, 12.0], [5.05, 4.79, 12.29], [6.16, 9.29, 12.6], [6.48, 4.38, 12.68], [6.51, 2.86, 12.86], [8.65, 5.83, 13.04], [9.54, 8.62, 13.47], [7.15, 0.48, 13.66], [6.65, 10.04, 13.86], [6.98, 5.09, 13.96], [8.06, 9.63, 14.26], [9.42, 6.91, 14.49], [6.38, 1.98, 14.65], [5.62, 9.62, 14.92], [9.78, 1.15, 15.44], [5.23, 3.51, 15.54], [7.86, 2.85, 15.6], [9.44, 6.84, 16.02], [9.1, 10.2, 16.03], [6.82, 4.66, 16.03], [9.27, 2.49, 16.04], [5.79, 6.47, 16.46], [8.42, 5.81, 16.52], [8.94, 8.17, 16.62], [7.5, 10.78, 17.14], [7.26, 7.34, 17.41], [9.3, 2.41, 17.57], [5.06, 10.77, 17.8], [6.67, 4.23, 18.1], [6.48, 10.36, 18.2], [6.5, 8.84, 18.4], [9.18, 0.71, 18.6], [4.99, 3.51, 18.99], [7.15, 6.46, 19.18], [7.17, 4.94, 19.38], [6.98, 11.07, 19.49], [8.58, 4.53, 19.78], [9.94, 1.81, 20.01], [6.38, 7.96, 20.18], [6.14, 4.52, 20.45], [9.78, 7.13, 20.96], [5.23, 9.49, 21.06], [7.86, 8.83, 21.12], [9.97, 1.74, 21.54], [9.62, 5.1, 21.55], [6.82, 10.64, 21.55], [9.27, 8.46, 21.56], [6.31, 1.37, 21.98], [8.94, 0.71, 22.05], [9.46, 3.07, 22.14], [8.02, 5.68, 22.66], [7.79, 2.24, 22.93], [9.3, 8.39, 23.09], [5.58, 5.67, 23.32], [6.67, 10.21, 23.62], [7.0, 5.26, 23.72], [7.02, 3.74, 23.92], [9.18, 6.69, 24.12], [5.0, 9.46, 24.55], [7.63, 1.36, 24.72], [7.16, 10.91, 24.91], [7.48, 6.01, 24.99], [8.59, 10.51, 25.27], [4.85, 7.73, 25.63], [6.87, 2.85, 25.76], [6.11, 10.47, 25.95], [5.13, 2.09, 26.52], [5.75, 4.41, 26.75], [8.36, 3.8, 26.63], [4.84, 7.71, 27.17], [5.0, 0.04, 27.05], [7.31, 5.61, 26.94], [9.8, 3.46, 27.09], [6.24, 7.33, 27.68], [8.82, 6.68, 27.68], [9.38, 9.03, 27.75], [8.4, 0.58, 27.69], [7.73, 8.18, 28.79], [9.86, 3.44, 28.6], [6.11, 0.67, 28.7], [7.58, 0.34, 28.9], [7.14, 9.97, 29.56], [10.0, 2.04, 29.85], [8.23, 1.11, 30.12], [8.16, 4.26, 53.26], [7.47, 8.96, 53.01], [0.57, 4.86, 53.21], [1.07, 7.62, 53.33], [5.12, 7.79, 51.92], [2.39, 0.84, 52.27], [9.42, 7.56, 51.54], [2.71, 7.94, 51.44], [8.58, 9.99, 50.95], [1.19, 4.43, 50.7], [2.84, 10.25, 50.31], [0.9, 0.23, 50.12], [2.59, 6.35, 49.55], [-0.12, 6.14, 49.39], [5.42, 8.05, 49.11], [9.23, 8.54, 48.93], [1.25, 9.67, 48.27], [3.43, 8.53, 47.65], [7.31, 8.04, 47.46], [2.98, 6.05, 47.14], [0.39, 6.29, 46.94], [2.61, 0.27, 46.44], [-0.39, 10.23, 46.29], [1.82, 4.2, 45.78], [4.04, 9.98, 45.58], [-0.28, 7.99, 45.26], [3.59, 7.51, 45.08], [0.97, 0.82, 44.47], [7.9, 7.54, 43.81], [1.61, 8.01, 43.67], [2.36, 4.42, 43.31], [9.9, 4.21, 43.11], [1.43, 10.25, 42.67], [9.6, 0.24, 42.42], [1.13, 6.29, 41.97], [8.67, 6.08, 41.77], [4.11, 8.02, 41.41], [7.95, 8.5, 41.26], [-0.07, 9.67, 40.62], [2.12, 8.53, 40.0], [5.99, 8.04, 39.81], [1.67, 6.05, 39.5], [9.22, 6.29, 39.29], [1.3, 0.27, 38.79], [8.43, 10.23, 38.64], [0.51, 4.2, 38.13], [2.73, 9.98, 37.93], [8.55, 7.99, 37.62], [2.28, 7.51, 37.43], [4.51, 6.44, 36.83], [6.66, 7.55, 36.04], [0.26, 7.82, 35.96], [1.13, 4.35, 35.75], [3.24, 9.83, 35.54], [0.03, 10.15, 35.06], [2.92, 5.78, 34.86], [9.74, 5.74, 34.4], [2.43, 0.44, 34.08], [2.81, 8.12, 33.83], [6.27, 8.52, 33.37], [8.66, 9.55, 32.89], [0.43, 7.93, 33.27], [4.19, 8.41, 31.72], [0.32, 5.75, 31.83], [8.2, 7.04, 31.53], [2.84, 6.25, 31.98], [2.83, 9.8, 53.26], [2.66, 3.42, 53.01], [5.38, 10.4, 53.21], [6.4, 2.08, 53.33], [0.32, 2.25, 51.92], [7.2, 6.38, 52.27], [4.61, 2.02, 51.54], [8.05, 2.4, 51.44], [3.77, 4.45, 50.95], [6.0, 9.96, 50.7], [8.17, 4.71, 50.31], [5.71, 5.77, 50.12], [7.92, 0.81, 49.55], [5.21, 0.6, 49.39], [0.61, 2.51, 49.11], [4.42, 3.0, 48.93], [6.58, 4.13, 48.27], [8.76, 2.99, 47.65], [2.5, 2.5, 47.46], [8.31, 0.51, 47.14], [5.72, 0.75, 46.94], [7.42, 5.8, 46.44], [4.94, 4.69, 46.29], [6.63, 9.74, 45.78], [9.37, 4.44, 45.58], [5.05, 2.46, 45.26], [8.92, 1.97, 45.08], [5.78, 6.36, 44.47], [3.09, 2.0, 43.81], [6.94, 2.47, 43.67], [7.17, 9.96, 43.31], [4.57, 9.75, 43.11], [6.76, 4.72, 42.67], [4.27, 5.78, 42.42], [6.46, 0.75, 41.97], [3.86, 0.54, 41.77], [9.44, 2.49, 41.41], [3.14, 2.96, 41.26], [5.26, 4.13, 40.62], [7.45, 2.99, 40.0], [1.18, 2.5, 39.81], [7.0, 0.51, 39.5], [4.41, 0.75, 39.29], [6.11, 5.8, 38.79], [3.62, 4.69, 38.64], [5.32, 9.74, 38.13], [8.06, 4.44, 37.93], [3.74, 2.46, 37.62], [7.61, 1.97, 37.43], [9.76, 0.78, 36.79], [1.77, 1.92, 36.19], [5.63, 2.52, 35.98], [5.86, 9.98, 35.61], [7.87, 4.1, 35.49], [5.35, 4.83, 34.93], [8.27, 0.29, 34.62], [5.04, 0.75, 34.35], [7.25, 6.16, 33.96], [8.41, 2.61, 33.63], [2.03, 2.95, 33.69], [3.97, 4.24, 32.88], [6.09, 2.93, 32.83], [0.14, 3.22, 32.17], [5.74, 0.66, 32.0], [3.01, 10.69, 31.94], [7.35, 10.77, 31.3]], "largest_force_eV_per_A": 0.049}, "notes_on_the_results": {"warnings": ["Alone, the slab of Al₆Ge₅ has states deep in its gap, as a face that isn't fully reconstructed does. Its bare levels, the dipole and the work may therefore be far from a real surface's, and so may the line-up where the crystals hardly bond.", "The joined cell has next to no gap in r²SCAN, so the offsets depend on how the states there are filled.", "The joined cell has rearranged, moving an atom of Al in Al₆Ge₅ by 1.9 Å, and another search could end elsewhere.", "Alone, the slab of Al₆Ge₅ has rearranged, moving an atom of Al by 2.0 Å. Its bare levels are that slab's, and the work is measured against it."]}, "run_times": ["structure search with the learned potential PET-MAD and D3 (340 atoms): 1,161 s on 16 vCPUs (AMD EPYC).", "r²SCAN+rVV10 potentials and edges of a bulk crystal in our DFT code, 2 runs (22 to 26 atoms): 7 s each on 16 vCPUs (AMD EPYC).", "HSE06 band edges of a bulk crystal in our DFT code (26 atoms): 28 s on 16 vCPUs (Intel Xeon).", "HSE06 band edges of a bulk crystal in our DFT code (22 atoms): 8 s on 60 vCPUs (AMD EPYC).", "r²SCAN+rVV10 relaxation of a slab in our DFT code, 3 runs (132 to 340 atoms): 184 to 2,442 s each on 16 vCPUs (Intel Xeon).", "r²SCAN+rVV10 single point of a slab in our DFT code, 3 runs (132 to 340 atoms): 82 to 390 s each on 16 vCPUs (Intel Xeon)."]}